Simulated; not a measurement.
{"reaction": "Al(CH3)2Cl + CH3C(O)OH → Al(CH3C(O)O)(CH3)2 + HCl", "what": "Protolysis in the gas: the CH3C(O)O of CH3C(O)OH takes the place of Cl on Al, and that leaves with its H.", "abbreviations": {"CH3C(O)O": "acetate"}, "about": "One reaction of two uncharged molecules in the gas. The first is a precursor for atomic layer or chemical vapour deposition, a fragment of one or the product of its earlier exchanges, and the other a co-reactant, etchant, by-product or radical that it may meet. Such reactions run where doses overlap, and are only analogues of those on a surface. The reaction was listed by rule, so the same pair may react faster in another way, and its molecules may never have been made. Each is taken as a monomer, though some, such as BH3 and many of Al's, dimerise. Formulas show which atoms are joined, and no multiple bonds.", "method": {"program": "PySCF 2.15.1, in Gaussian basis sets with density fitting. Elements beyond Kr have scalar-relativistic core potentials, and lighter ones no relativity.", "search": "The learned potential OrbMol-v2 searched each molecule's shapes, conformers and spins. It sought the path from random guesses with the bonds half made, and by drawing the free molecules together, and followed each saddle down on both sides. Isomers of one complex are taken to interconvert freely.", "structures": "The lowest few forms of each molecule and the lowest path's saddles were relaxed in ωB97X-D3(BJ), in def2-TZVP with def2-SVP on C and H. So were that path's intermediates, and the reactants' complex and the deepest one where the potential binds them by over 34 kJ/mol, in one whole spin. That functional also gave the harmonic vibrations (by finite differences), the dipoles, the Mayer bond orders and the Hirshfeld charges, whose free atoms are spherical, spin-restricted Hartree–Fock ones.", "energies": "Single points on those structures in def2-TZVPD, with no counterpoise correction. ωB97M-V is the main method, and each molecule has the spin that is lowest in it. Open shells are unrestricted, and so is a singlet saddle, pair's complex or molecule with a partly filled d shell, where ωB97X-D3(BJ) finds that lower. Those states were tested for stability only in that functional, from which the others start. The d⁰ molecules of Cr, Ru and Os were tested too, unless a doubt says otherwise, but are taken as open shells only where all four functionals prefer that by 8 kJ/mol or more, since exact exchange favours it. Other singlet molecules are restricted and untested. r²SCAN has no exact exchange, and usually puts barriers too low. Spin–orbit coupling is left out, but for the levels of free O, OH and halogen atoms, which are from separate first-order PBE0 runs in our DFT code.", "CCSD(T)": "On restricted Hartree–Fock orbitals with a frozen core, in def2-TZVPP, plus MP2's change on going to def2-QZVPP. It isn't extrapolated to a complete basis. Transition metals' outer s and p shells, and the d shells of Ga to Br and In to I, are correlated in these valence bases with no counterpoise correction, which overbinds their saddles and complexes (by up to 26 kJ/mol, or 39%, in a few tests in MP2).", "thermal_terms": "Ideal gases at 1 bar, of rigid rotors with unscaled harmonic vibrations, each in one conformer. The entropy of modes under about 100 cm⁻¹ is damped by Grimme's formula. All the methods share these terms.", "rates": "Transition-state theory from the free reactants over each saddle, with Eckart's tunnelling. That is in series with their meeting, as hard spheres 5 Å across, and with the products' parting, by detailed balance with such a meeting (or for a single product, with its falling apart at kT/h). They're forward rates, in the limit of high pressure, with any complex in a steady state. An error of 10 kJ/mol changes one eightfold at 300 °C. The shared entropies' error can be tenfold too, and isn't in the spread."}, "known_errors": ["Against measurements on small molecules, ωB97M-V missed three of our five marks. Its reaction enthalpies are off by 7 kJ/mol on average (8%) in 27 cases with no transition metal, which passed, and by 20 (24%) in 14 with one, which missed. Its 16 rates of abstraction are off threefold on average, which passed. Its 12 other rates are off twentyfold, and their changes between like cases by 106%, which missed. The worst are its only two of transition metals: Ti(NMe2)4 with NH3 is ten million times too slow, for no known reason, and Fe(CO)4 with H2, which changes spin, 20,000 times too fast. Its 20 activation energies are off by 7 kJ/mol (42%), which missed. In that order CCSD(T), which lacks that Ti case, is off by 6%, 16%, elevenfold, eightfold and 21%. Four more cases have no calculated rate. Nearly all the rates are of silanes and germanes, and none is of Mo, W, Ru, Rh or Ir, nor of an exchange between centres, a silylation, an addition to an oxo or a transfer of O.", "In 47 random cases with a rate, most of them small, a separate search from other random starts gave one over ten times higher in 1 (2%), by 300,000 times, and over ten times lower in 2.", "DFT refines only the potential's lowest saddle for a stage, unless that fails. "], "molecules": {"Al(CH3)2Cl": {"spin": "singlet", "reacting_bonds": ["Al–Cl 2.11 Å, order 1.14"], "charges_e": ["Al +0.58"], "dipole_D": 2.18, "symmetry_number": 2}, "CH3C(O)OH": {"spin": "singlet", "reacting_bonds": ["H–O 0.97 Å, order 0.95"], "dipole_D": 1.77, "symmetry_number": 1}, "Al(CH3C(O)O)(CH3)2": {"spin": "singlet", "reacting_bonds": ["Al–O 1.92 Å, order 0.60; summed over that group's 2 donor atoms, 1.21"], "charges_e": ["Al +0.55"], "dipole_D": 2.22, "symmetry_number": 2}, "HCl": {"spin": "singlet", "reacting_bonds": ["H–Cl 1.28 Å, order 0.99"], "dipole_D": 1.26, "symmetry_number": 1}}, "reaction_enthalpy_at_298_K_kJ_mol": {"ωB97M-V": -48.1, "PW6B95-D3(BJ)": -47.8, "PBE0-D3(BJ)": -42.6, "r²SCAN-D4": -48.9, "CCSD(T)": -50.8, "range": "8.2 kJ/mol, 17% of their mean size", "signs": "agree"}, "of_which_zero_point_kJ_mol": -10.2, "reaction_entropy_at_298_K_J_mol_K": -43.7, "ωB97M-V_reaction_free_energy_at_1_bar_kJ_mol": {"100 °C": -31.7, "200 °C": -27.5, "300 °C": -23.4, "400 °C": -19.5}, "paths": [{"whole_spin": "singlet", "tries": 128, "path": "The lowest found. A lower one may exist.", "stages": [{"saddle_between": "the reactants' complex and the products' complex, by descents on the potential, whose saddle is like this one", "imaginary_mode_cm-1": "172i", "enthalpy_over_the_free_reactants_at_298_K_kJ_mol": {"ωB97M-V": -24.3, "PW6B95-D3(BJ)": -21.6, "PBE0-D3(BJ)": -21.5, "r²SCAN-D4": -25.9, "CCSD(T)": -20.9, "range": "5.0 kJ/mol, 22% of their mean size", "signs": "agree"}, "of_which_zero_point_kJ_mol": -6.3, "entropy_at_298_K_J_mol_K": -170.3, "parting": ["Al–Cl 2.82 Å, order 0.26", "H–O 1.75 Å, order 0.04"], "forming": ["Al–O 1.83 Å, order 0.74; summed over that group's 2 donor atoms, 0.93", "H–Cl 1.31 Å, order 0.89"], "charge_on_the_first_reactants_atoms_e": 0.1, "structure_Å": "Al 0.00 0.00 0.00; C -0.12 -0.16 1.93; H -0.30 -1.21 2.23; H -0.94 0.45 2.34; H 0.81 0.17 2.42; C -1.38 0.20 -1.35; H -2.23 0.80 -0.99; H -0.98 0.71 -2.25; H -1.76 -0.78 -1.67; Cl 0.23 2.81 0.17; C 3.73 -1.01 -1.04; H 4.57 -0.30 -1.03; H 3.93 -1.83 -0.33; H 3.61 -1.45 -2.04; C 2.46 -0.32 -0.64; O 1.37 -1.02 -0.67; O 2.42 0.87 -0.27; H 1.40 2.27 0.00"}], "lowest_complexes_found": [{"what": "the reactants' complex", "enthalpy_over_the_free_reactants_at_298_K_kJ_mol": {"ωB97M-V": -121.7, "PW6B95-D3(BJ)": -119.5, "PBE0-D3(BJ)": -124.3, "r²SCAN-D4": -128.5, "range": "9.0 kJ/mol, 7% of their mean size", "signs": "agree"}, "entropy_at_298_K_J_mol_K": -175.9, "parting": ["Al–Cl 2.22 Å, order 0.83", "H–O 1.01 Å, order 0.84"], "forming": ["Al–O 1.92 Å, order 0.53", "H–Cl 1.99 Å, order 0.20"], "charge_on_the_first_reactants_atoms_e": -0.22}]}], "rates": {"°C": [100, 200, 300, 400], "log10_rate_constant_cm3_per_molecule_and_s": {"ωB97M-V": [-11.9, -12.5, -12.8, -13.0], "PW6B95-D3(BJ)": [-12.3, -12.8, -13.0, -13.2], "PBE0-D3(BJ)": [-12.3, -12.8, -13.0, -13.2], "r²SCAN-D4": [-11.7, -12.3, -12.6, -12.8], "CCSD(T)": [-12.4, -12.8, -13.1, -13.2], "range": [0.7, 0.5, 0.5, 0.4]}, "ωB97M-V_log10_chance_per_collision": [-2.5, -3.1, -3.4, -3.6], "ωB97M-V_limited_at_300_°C_by": "a saddle", "ωB97M-V_tunnelling_factor_at_the_highest_saddle": [1.0, 1.0, 1.0, 1.0]}, "doubts": ["Some of these results are doubtful; see the notes after them."], "notes_on_the_results": {"doubts": ["Its highest saddle lies below the free reactants in electronic energy, where transition-state theory overstates the rate. No barrier was sought on the way into the complex before it."]}, "run_times": ["search over shapes, conformers and spins, with the learned potential OrbMol-v2, 4 runs (2 to 16 atoms): 10 to 50 s each on 4 vCPUs (AMD EPYC).", "ωB97X-D3(BJ) relaxations and vibrations, and single points in four functionals, in PySCF, 3 runs (2 to 10 atoms): 8 to 142 s each on 4 vCPUs (AMD EPYC).", "ωB97X-D3(BJ) relaxations and vibrations, and single points in four functionals, in PySCF (16 atoms): 766 s on 8 vCPUs (Intel Xeon).", "search for a reaction's path, with the learned potential OrbMol-v2, 2 runs (18 atoms): 427 to 582 s each on 16 vCPUs (AMD EPYC).", "ωB97X-D3(BJ) saddle search and vibrations, and single points in four functionals, in PySCF (18 atoms): 1,054 s on 8 vCPUs (Intel Xeon).", "ωB97X-D3(BJ) relaxation of a complex, its vibrations, and single points in four functionals, in PySCF (18 atoms): 1,030 s on 8 vCPUs (AMD EPYC).", "CCSD(T) in a triple-zeta basis, and MP2 in that and a quadruple-zeta one, in PySCF (18 atoms): 4,198 s on 32 vCPUs (AMD EPYC).", "CCSD(T) in a triple-zeta basis, and MP2 in that and a quadruple-zeta one, in PySCF, 2 runs (8 to 10 atoms): 94 to 167 s each on 8 vCPUs (AMD EPYC).", "CCSD(T) in a triple-zeta basis, and MP2 in that and a quadruple-zeta one, in PySCF (16 atoms): 1,640 s on 16 vCPUs (AMD EPYC).", "CCSD(T) in a triple-zeta basis, and MP2 in that and a quadruple-zeta one, in PySCF (2 atoms): 4 s on 4 vCPUs (AMD EPYC)."]}